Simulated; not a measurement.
{"formula": "Fr2Pd3US6", "space_group": "Fmmm", "property": "orbital make-up of the electronic states", "method": {"name": "r²SCAN+rVV10, with Löwdin's projections of the states", "program": "our DFT code", "known_error": "In our tests on 61 crystals, our DFT code and VASP agreed within 0.05 eV on a centre and 1 point on a share nine times in ten, but another choice of orbitals often changes a share by 10 to 60% of itself, and typically moves a centre by 0.1 eV, or by 0.3 for an early metal's d and 0.7 for a metal's p."}, "notes": ["Our DFT code projects the states on free atoms' orbitals, made orthogonal by Löwdin's method, and our own script averages over energy, so counts and shares are approximate.", "A shell's centre is the mean energy of the middle 80% of its filled states, over all its element's atoms, and its marks are the means around their 10% and 90% points. Its count includes its share of the bonds, so a formally empty shell has one too.", "Energies are from the valence-band top, and states are counted down to −12 eV, or −17 for U 6d and S 3p. A shell may have gaps between its marks, so its centre is a mean and needn't be a level. Weight in a distant band can pull a mark far out, and the centre too.", "In reality the 5f states of U are much changed by spin–orbit coupling and by correlation, which are left out, so their figures are only a rough guide.", "The shares of the highest filled and the lowest empty state are means over any states that are degenerate with them. Those within 0.3 eV can differ, since a flatter band nearby can outweigh that state.", "The rest of the states lies in shells that aren't named, such as most elements' outer s, or in no orbital, as between the atoms. Most metals' empty p shells aren't projected on, so their neighbours' counts and shares take in part of that weight.", "The d shell of U is wide enough to take in part of the neighbours' states, so its weight in the filled states can be too high.", "The remaining notes are on the crystal's structure and ground state.", "Nearly all the compounds of Fr from which the hull is built are copies of like elements' compounds, so a missing competing phase is likelier than usual.", "A partly filled 5f shell has several states in r²SCAN, and a calculation can end in one that is up to 0.1 eV per atom above the lowest, with another gap and another ranking of the magnetic orders.", "The ground state's moments on uranium are the spins alone, without the orbital moments that spin–orbit coupling brings. The real moments on uranium, and their order, may be quite different, or they may vanish.", "r²SCAN puts the filled 5f levels of uranium too high and the empty ones too low, so the real gap may be much wider than r²SCAN's.", "The ground state's band edges weren't searched for again with spin–orbit coupling, so its gap with that may be too wide. The ground state's two gaps alone don't show whether spin–orbit coupling has inverted the bands.", "With spin–orbit coupling a gap in r²SCAN+rVV10 is usually too narrow, unless the bands are inverted, so it needn't be nearer the real one than the gap without.", "r²SCAN+rVV10 can choose the wrong magnetic order, or give one to a crystal that really has none."], "caution": "The crystal's structure or ground state is in some doubt; see the notes after the results.", "structure": {"cell": {"a": 9.777, "b": 15.453, "c": 17.027}, "sites": [["Fr", "8f", 0.25, 0.25, 0.25], ["Fr", "8h", 0, 0.205, 0], ["Pd", "8g", 0.3264, 0, 0], ["Pd", "16n", 0.1623, 0, 0.1573], ["U", "8i", 0, 0, 0.3315], ["S", "16m", 0, 0.1024, 0.2002], ["S", "32p", 0.1904, 0.1041, 0.3999]], "relaxed_in": "r²SCAN+rVV10", "starting_structure": "a guess, made by putting other elements into another crystal's structure, with its cell estimated from like compounds, by learned potentials and a fit to DFT's volumes"}, "values": {"filled_shells": {"Pd 4d": {"electrons_per_atom": 8.9, "centre_eV": -3.24, "lower_mark_eV": -5.3, "upper_mark_eV": -1.4}, "U 6d": {"electrons_per_atom": 2.5, "centre_eV": null, "lower_mark_eV": null, "upper_mark_eV": -1.8}, "U 5f": {"electrons_per_atom": 2.8, "centre_eV": -0.88, "lower_mark_eV": -3.0, "upper_mark_eV": -0.1}, "S 3p": {"electrons_per_atom": 4.6, "centre_eV": -3.28, "lower_mark_eV": -5.6, "upper_mark_eV": -1.3}}, "shares_within_0.3_eV_of_the_valence_band_top_percent": {"U 5f": 75, "S 3p": 17, "Pd 4d": 5, "U 6d": 1, "the rest": 2}, "shares_within_0.3_eV_of_the_conduction_band_bottom_percent": {"U 5f": 57, "S 3p": 20, "Pd 4d": 15, "U 6d": 5, "the rest": 3}, "shares_of_the_highest_filled_state_percent": {"U 5f": 79, "S 3p": 18, "Pd 4d": 1, "the rest": 2}, "shares_of_the_lowest_empty_state_percent": {"U 5f": 56, "S 3p": 21, "Pd 4d": 16, "U 6d": 4, "the rest": 3}, "other_spins_edge_below_the_valence_band_top_eV": 0.84, "other_spins_edge_above_the_conduction_band_bottom_eV": 0.31, "top_and_bottom_have_opposite_spins": false}, "ground_state": {"method": "r²SCAN+rVV10", "program": "our DFT code", "energy_above_hull_meV_per_atom": 0, "magnetic_order": "ferromagnetic", "kind_of_order_is_decided_in_this_method": false}, "notes_on_the_results": {"notes": ["Part of U 6d lies far down, among the s bands, which pull its lower mark down to −13.2 eV, and can pull its centre too, which comes out at −4.91 eV, so neither is given as a value.", "The remaining notes are on the crystal's structure and ground state.", "One compound that might be among its lowest competing phases, Fr₂Pd₄U₆S₁₇ (structure by analogy, space group P4/mnc, with 58 atoms in its primitive cell), went uncalculated, so the energy above the hull may be too low.", "The magnetic order is undecided, since the lowest states are too close to rank with confidence.", "The gap depends on the order: in r²SCAN+rVV10 and on the same k-points, another state, with opposed spins and no net moment, has a gap that is 0.05 eV wider."]}, "run_times": {"this_property": ["Our DFT code, r²SCAN+rVV10 single point with density of states (24 atoms, 4×4×4 k-mesh, 8×8×8 k-mesh for the density of states, spin-polarised): 8.1 min on 16 vCPUs (Intel Xeon)."]}}